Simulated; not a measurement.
{"formula": "Li2SrTiO4", "space_group": "P3_121", "property": "Bader charges", "method": {"name": "r²SCAN, with Bader's analysis of the density", "program": "our DFT code", "known_error": "In our tests on over 100 crystals, our DFT code's and VASP's mean charges of an element differed by 0.01 e in the median, and by about 0.3 e at most, in perchlorates, where our DFT code's match a calculation with all the electrons."}, "notes": ["A Bader charge is not an oxidation state: in a salt it's usually smaller, and in an alloy it also counts how the atoms share the space.", "Our own script averages the atoms' charges, and gives any maximum of the density on a bond between two like atoms of a non-metal or metalloid to those atoms.", "The remaining notes are on the crystal's structure and ground state.", "In a wide-gap oxide of Ti, V, Nb, Ta, Mo or W, the gap in r²SCAN is typically 0 to 15% below the measured edge of absorption, by our tests."], "values": {"mean_charges_e": {"Li": 0.89, "Sr": 1.61, "Ti": 2.18, "O": -1.39}, "mean_basin_volumes_Å3": {"Li": 3.0, "Sr": 16.9, "Ti": 8.3, "O": 16.8}}, "structure": {"cell": {"a": 5.163, "c": 12.777}, "sites": [["Li", "6c", 0.0694, 0.4165, 0.4209], ["Sr", "3a", 0.4171, 0, "1/3"], ["Ti", "3b", 0.282, 0, "5/6"], ["O", "6c", 0.0462, 0.5108, 0.0527], ["O", "6c", 0.0925, 0.762, 0.4991]], "relaxed_in": "r²SCAN", "starting_structure": "a guess, made by putting other elements into another crystal's structure, and relaxing or resizing it with learned potentials"}, "ground_state": {"method": "r²SCAN", "program": "our DFT code", "energy_above_hull_meV_per_atom": 0, "magnetic_order": "none"}, "run_times": {"this_property": ["Our DFT code, r²SCAN single point with Bader charges (24 atoms, 144 k-points): 59 s on 4 vCPUs (Intel Xeon)."]}}